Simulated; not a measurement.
{"formula": "Ti3Ga2Al", "space_group": "Cmmm", "property": "orbital make-up of the electronic states", "method": {"name": "r²SCAN, with Löwdin's projections of the states", "program": "our DFT code", "known_error": "In our tests on 61 crystals, our DFT code and VASP agreed within 0.05 eV on a centre and 1 point on a share nine times in ten, but another choice of orbitals often changes a share by 10 to 60% of itself, and typically moves a centre by 0.1 eV, or by 0.3 for an early metal's d and 0.7 for a metal's p."}, "notes": ["Our DFT code projects the states on free atoms' orbitals, made orthogonal by Löwdin's method, and our own script averages over energy, so counts and shares are approximate.", "A shell's centre is the mean energy of the middle 80% of its filled states, over all its element's atoms, and its marks are the means around their 10% and 90% points. Its count includes its share of the bonds, so a formally empty shell has one too.", "Energies are from the Fermi level, and states are counted down to −17 eV. A shell may have gaps between its marks, so its centre is a mean and needn't be a level. Weight in a distant band can pull a mark far out, and the centre too.", "Densities of states are of both spins, and are converged to about 5%, except beside narrow peaks and in dips. Those at the Fermi level are averaged over about 0.1 eV, so beside a steep edge they take in its tail.", "The rest of the states lies in shells that aren't named, such as most elements' outer s, or in no orbital, as between the atoms. Most metals' empty p shells aren't projected on, so their neighbours' counts and shares take in part of that weight."], "values": {"filled_shells": {"Ti 3d": {"electrons_per_atom": 3.0, "centre_eV": -1.45, "lower_mark_eV": -4.3, "upper_mark_eV": -0.2}, "Ga 4s": {"electrons_per_atom": 1.1, "centre_eV": -6.98, "lower_mark_eV": -9.3, "upper_mark_eV": -3.4}, "Ga 4p": {"electrons_per_atom": 2.5, "centre_eV": -3.14, "lower_mark_eV": -7.1, "upper_mark_eV": -1.0}, "Al 3p": {"electrons_per_atom": 2.3, "centre_eV": -3.23, "lower_mark_eV": -7.7, "upper_mark_eV": -0.9}}, "states_at_the_fermi_level_per_eV_per_atom": 0.65, "mean_states_per_eV_per_atom_in_ranges_from_the_fermi_level": {"−1.5 to 0 eV": 0.7, "−0.3 to 0 eV": 0.76, "0 to 0.3 eV": 0.62, "0 to 1.5 eV": 0.67}, "shares_at_the_fermi_level_percent": {"Ti 3d": 83, "Ga 4p": 8, "Al 3p": 4, "the rest": 5}, "states_at_the_fermi_level_per_eV_per_atom_of_its_element": {"Ti 3d": 1.07, "Ga 4s": 0.008, "Ga 4p": 0.15, "Al 3p": 0.15}}, "structure": {"cell": {"a": 3.952, "b": 11.873, "c": 3.996}, "sites": [["Ti", "2a", 0, 0, 0], ["Ti", "4i", 0, 0.3324, 0], ["Ga", "4j", 0, 0.1644, 0.5], ["Al", "2c", 0.5, 0, 0.5]], "relaxed_in": "r²SCAN", "starting_structure": "a guess, made by putting other elements into another crystal's structure, and relaxing or resizing it with learned potentials"}, "ground_state": {"method": "r²SCAN", "program": "our DFT code", "energy_above_hull_meV_per_atom": 6, "magnetic_order": "none"}, "notes_on_the_results": {"notes": ["Within 1.5 eV of the Fermi level the density of states, per eV and atom and averaged over about 0.1 eV, is highest (0.96) at −0.40 eV. Within 1.5 eV of the Fermi level it is lowest (0.42) at −1.15 eV."]}, "run_times": {"this_property": ["Our DFT code, r²SCAN single point with density of states (6 atoms, 900 k-points, 5,508-point k-mesh for the density of states): 12 s on 16 vCPUs (AMD EPYC)."]}}